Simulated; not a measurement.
{"series": "Single impacts of an atom at 25 eV on fluorinated monoclinic HfO₂(-111), with 18.3 F per nm², along the normal, aimed at a point 0.1 Å from the highest Hf atom", "what_changes": "the projectile", "about": "These values are gathered from the members' own records, and the series may have further members that aren't given here. A pair of members is compared in the methods that have both. The methods disagree on it if two put it in opposite orders, each by more than any stated margin, and it's otherwise too close to tell if one is within that margin. Signs are counted likewise. A percentage is null where the mean size is within the margin. Agreement between methods doesn't show that they're right.", "quantities": [{"quantity": "the share of its energy that the projectile takes away, in %", "methods_and_checks": ["Each value is from one trajectory of a neutral atom into a slab at rest, by Born–Oppenheimer dynamics in VASP in the functional that is named. It hasn't been checked against measurements. The periodic cells are small, which can change what leaves and the damage. Such cells were tested against much larger ones with Ar, on a learned potential. Where either cell lost an atom off its top, both lost as many in about 70%. The counts of broken bonds differed by 28% of their mean. Bonds are judged by distance."], "members": [{"member": "H", "note": "In r²SCAN: The H is reflected, and keeps 22.55 eV (90.2% of its energy). Nothing else leaves within 81 fs. No bond is left broken or new.", "r²SCAN": 90.2}, {"member": "He", "note": "In r²SCAN: The He is reflected, and keeps 17.70 eV (70.8% of its energy). Nothing else leaves within 113 fs. No bond is left broken or new.", "r²SCAN": 70.8}, {"member": "O", "note": "It's left out, since over a tenth as much energy was lost in a late change of electronic state. In r²SCAN: Nothing else leaves within 305 fs. Its own record lists a doubt."}, {"member": "F", "note": "In r²SCAN: The F stays, and once relaxed lies 1.5 Å above the host's top, bonded to 1 Hf (1.91 Å). Knocked off the top: F. Once relaxed, atoms of the slab that have moved by over 1 Å: 1 F (it began 1.8 Å above the host's top). The furthest move is 1.75 Å. Bonds between its remaining atoms that are broken: 1 Hf–F. New ones: 1 Hf–F (2.10 Å).", "r²SCAN": 0.0}, {"member": "Ne", "note": "In r²SCAN: The Ne is reflected, and keeps 4.60 eV (18.4% of its energy). Nothing else leaves within 205 fs. Once relaxed, atoms of the slab that have moved by over 1 Å: 5 F (the deepest began 0.7 Å beneath the host's top), of which 1 took a like atom's place. The furthest move is 2.63 Å. Bonds between its remaining atoms that are broken: 4 Hf–O and 4 Hf–F. New ones: 7 Hf–F and 1 Hf–O (2.10 to 2.56 Å).", "r²SCAN": 18.4}, {"member": "Cl", "note": "In r²SCAN: The Cl stays, and once relaxed lies 2.0 Å above the host's top, bonded to 1 Hf (2.37 Å). Knocked off the top: F. Once relaxed, atoms of the slab that have moved by over 1 Å: 1 F (it began 1.8 Å above the host's top), of which 1 took a like atom's place. The furthest move is 3.15 Å. Bonds between its remaining atoms that are broken: 2 Hf–F. New ones: 2 Hf–F (1.90 to 2.29 Å).", "r²SCAN": 0.0}, {"member": "Ar", "note": "In r²SCAN: The Ar is reflected, and keeps 3.50 eV (14.0% of its energy). Nothing else leaves within 231 fs. Once relaxed, atoms of the slab that have moved by over 1 Å: 2 F (the deepest began 0.7 Å beneath the host's top), of which 1 took a like atom's place. The furthest move is 2.65 Å. Bonds between its remaining atoms that are broken: 4 Hf–F and 3 Hf–O. New ones: 4 Hf–F and 1 Hf–O (2.18 to 2.45 Å).", "r²SCAN": 14.0}, {"member": "Br", "note": "In r²SCAN: The Br stays, and once relaxed lies 2.2 Å above the host's top, bonded to 1 Hf (2.57 Å). Knocked off the top: F. Once relaxed, atoms of the slab that have moved by over 1 Å: 1 F (it began 1.8 Å above the host's top), of which 1 took a like atom's place. The furthest move is 3.11 Å. Bonds between its remaining atoms that are broken: 1 Hf–F. New ones: 2 Hf–F (1.91 to 2.37 Å). Its own record lists a doubt.", "r²SCAN": 0.0}, {"member": "Kr", "note": "In r²SCAN: The Kr is reflected, and keeps 2.23 eV (8.9% of its energy). Nothing else leaves within 297 fs. Once relaxed, atoms of the slab that have moved by over 1 Å: 3 F (the deepest began 0.7 Å beneath the host's top), of which 1 took a like atom's place. The furthest move is 2.69 Å. Bonds between its remaining atoms that are broken: 5 Hf–F and 1 Hf–O. New ones: 4 Hf–F and 1 Hf–O (2.18 to 2.46 Å).", "r²SCAN": 8.9}, {"member": "Xe", "note": "In r²SCAN: The Xe is reflected, and keeps 1.30 eV (5.2% of its energy). Nothing else leaves within 426 fs. Once relaxed, atoms of the slab that have moved by over 1 Å: 3 F (the deepest began 0.7 Å beneath the host's top), of which 1 took a like atom's place. The furthest move is 2.68 Å. Bonds between its remaining atoms that are broken: 6 Hf–F. New ones: 4 Hf–F and 1 Hf–O (2.17 to 2.43 Å). Its own record lists a doubt.", "r²SCAN": 5.2}]}, {"quantity": "the projectile's greatest depth beneath the host's highest atom, in Å", "methods_and_checks": ["Each value is from one trajectory of a neutral atom into a slab at rest, by Born–Oppenheimer dynamics in VASP in the functional that is named. It hasn't been checked against measurements."], "members": [{"member": "H", "r²SCAN": -0.49}, {"member": "He", "r²SCAN": -1.6}, {"member": "O", "note": "Its own record lists a doubt.", "r²SCAN": -0.97}, {"member": "F", "r²SCAN": -1.07}, {"member": "Ne", "r²SCAN": -1.74}, {"member": "Cl", "r²SCAN": -1.68}, {"member": "Ar", "r²SCAN": -1.78}, {"member": "Br", "note": "Its own record lists a doubt.", "r²SCAN": -1.62}, {"member": "Kr", "r²SCAN": -1.64}, {"member": "Xe", "note": "Its own record lists a doubt.", "r²SCAN": -1.66}]}, {"quantity": "the greatest kinetic energy of any of the slab's atoms, in eV", "methods_and_checks": ["Each value is from one trajectory of a neutral atom into a slab at rest, by Born–Oppenheimer dynamics in VASP in the functional that is named. It hasn't been checked against measurements."], "members": [{"member": "H", "r²SCAN": 1.51}, {"member": "He", "r²SCAN": 6.14}, {"member": "O", "note": "Its own record lists a doubt.", "r²SCAN": 11.86}, {"member": "F", "r²SCAN": 14.22}, {"member": "Ne", "r²SCAN": 14.5}, {"member": "Cl", "r²SCAN": 14.11}, {"member": "Ar", "r²SCAN": 13.78}, {"member": "Br", "note": "Its own record lists a doubt.", "r²SCAN": 10.87}, {"member": "Kr", "r²SCAN": 10.07}, {"member": "Xe", "note": "Its own record lists a doubt.", "r²SCAN": 7.47}]}, {"quantity": "the potential energy at the step with the greatest force on the projectile, in eV", "methods_and_checks": ["Single points in VASP on structures from one r²SCAN trajectory for each member, counted from the slab at rest and the projectile far away. All the methods share those structures, and what an impact leaves is partly chance, so their agreement doesn't make a jump between members a trend. No such energy has been checked against a measurement."], "members": [{"member": "H", "r²SCAN": 11.68, "r²SCAN+rVV10": 11.65, "PBEsol": 11.54, "RPBE": 11.94}, {"member": "He", "r²SCAN": 14.4, "r²SCAN+rVV10": 14.36, "PBEsol": 13.7, "RPBE": 14.36}, {"member": "O", "note": "Its own record lists a doubt.", "r²SCAN": 9.51, "r²SCAN+rVV10": 9.43, "PBEsol": 8.48, "RPBE": 9.65}, {"member": "F", "r²SCAN": 10.65, "r²SCAN+rVV10": 10.56, "PBEsol": 9.72, "RPBE": 10.88}, {"member": "Ne", "r²SCAN": 10.62, "r²SCAN+rVV10": 10.55, "PBEsol": 10.14, "RPBE": 10.92}, {"member": "Cl", "r²SCAN": 9.4, "r²SCAN+rVV10": 9.24, "PBEsol": 8.68, "RPBE": 9.83}, {"member": "Ar", "r²SCAN": 9.07, "r²SCAN+rVV10": 8.95, "PBEsol": 8.63, "RPBE": 9.49}, {"member": "Br", "note": "Its own record lists a doubt.", "r²SCAN": 10.56, "r²SCAN+rVV10": 10.27, "PBEsol": 9.68, "RPBE": 11.47}, {"member": "Kr", "r²SCAN": 6.6, "r²SCAN+rVV10": 6.46, "PBEsol": 6.28, "RPBE": 7.07, "HSE06": 6.54}, {"member": "Xe", "note": "Its own record lists a doubt.", "r²SCAN": 13.12, "r²SCAN+rVV10": 12.74, "PBEsol": 12.16, "RPBE": 14.04}], "agreement": {"margin": 0.2, "all methods": {"on_each_member's_sign": {"agree": 10, "disagree": 0}, "on_each_pair's_order": {"agree": 39, "disagree": 2, "too_close_to_tell": 4}}, "r²SCAN+rVV10 against r²SCAN": {"on_each_member's_sign": {"agree": 10, "disagree": 0}, "on_each_pair's_order": {"agree": 41, "disagree": 0, "too_close_to_tell": 4}, "mean_difference": -0.14, "mean_absolute_difference_as_percent_of_the_mean_size": 1.3, "mean_absolute_difference_in_changes_between_members_as_percent_of_their_mean_size": 4.9}, "PBEsol against r²SCAN": {"on_each_member's_sign": {"agree": 10, "disagree": 0}, "on_each_pair's_order": {"agree": 39, "disagree": 0, "too_close_to_tell": 6}, "mean_difference": -0.66, "mean_absolute_difference_as_percent_of_the_mean_size": 6.2, "mean_absolute_difference_in_changes_between_members_as_percent_of_their_mean_size": 14.2}, "RPBE against r²SCAN": {"on_each_member's_sign": {"agree": 10, "disagree": 0}, "on_each_pair's_order": {"agree": 40, "disagree": 0, "too_close_to_tell": 5}, "mean_difference": 0.404, "mean_absolute_difference_as_percent_of_the_mean_size": 3.9, "mean_absolute_difference_in_changes_between_members_as_percent_of_their_mean_size": 14.0}}}, {"quantity": "the lasting energy of the relaxed slab and of all that left it, in eV", "methods_and_checks": ["Single points in VASP on structures from one r²SCAN trajectory for each member, counted from the slab at rest and the projectile far away. All the methods share those structures, and what an impact leaves is partly chance, so their agreement doesn't make a jump between members a trend. No such energy has been checked against a measurement. The periodic cells are small, which can change what leaves and the damage. Such cells were tested against much larger ones with Ar, on a learned potential. Where either cell lost an atom off its top, both lost as many in about 70%. The counts of broken bonds differed by 28% of their mean. Bonds are judged by distance."], "members": [{"member": "H", "note": "No bond is left broken or new."}, {"member": "He", "note": "No bond is left broken or new."}, {"member": "O", "note": "Its own record lists a doubt.", "r²SCAN": 0.53, "r²SCAN+rVV10": 0.71, "PBEsol": 0.59, "RPBE": -0.29}, {"member": "F", "r²SCAN": 1.82, "r²SCAN+rVV10": 1.88, "PBEsol": 1.69, "RPBE": 1.56}, {"member": "Ne", "r²SCAN": 2.44, "r²SCAN+rVV10": 2.49, "PBEsol": 2.39, "RPBE": 1.99}, {"member": "Cl", "r²SCAN": 2.78, "r²SCAN+rVV10": 2.71, "PBEsol": 2.83, "RPBE": 2.92}, {"member": "Ar", "r²SCAN": 1.23, "r²SCAN+rVV10": 1.26, "PBEsol": 1.24, "RPBE": 1.0}, {"member": "Br", "note": "Its own record lists a doubt.", "r²SCAN": 3.61, "r²SCAN+rVV10": 3.51, "PBEsol": 3.71, "RPBE": 3.75}, {"member": "Kr", "r²SCAN": 1.25, "r²SCAN+rVV10": 1.25, "PBEsol": 1.21, "RPBE": 1.26}, {"member": "Xe", "note": "Its own record lists a doubt.", "r²SCAN": 1.32, "r²SCAN+rVV10": 1.28, "PBEsol": 1.24, "RPBE": 1.5}], "agreement": {"margin": 0.3, "all methods": {"on_each_member's_sign": {"agree": 7, "disagree": 0, "too_close_to_tell": 1}, "on_each_pair's_order": {"agree": 22, "disagree": 0, "too_close_to_tell": 6}}, "r²SCAN+rVV10 against r²SCAN": {"on_each_member's_sign": {"agree": 8, "disagree": 0}, "on_each_pair's_order": {"agree": 24, "disagree": 0, "too_close_to_tell": 4}, "mean_difference": 0.0138, "mean_absolute_difference_as_percent_of_the_mean_size": 3.5, "mean_absolute_difference_in_changes_between_members_as_percent_of_their_mean_size": 8.7}, "PBEsol against r²SCAN": {"on_each_member's_sign": {"agree": 8, "disagree": 0}, "on_each_pair's_order": {"agree": 25, "disagree": 0, "too_close_to_tell": 3}, "mean_difference": -0.01, "mean_absolute_difference_as_percent_of_the_mean_size": 3.5, "mean_absolute_difference_in_changes_between_members_as_percent_of_their_mean_size": 8.0}, "RPBE against r²SCAN": {"on_each_member's_sign": {"agree": 7, "disagree": 0, "too_close_to_tell": 1}, "on_each_pair's_order": {"agree": 23, "disagree": 0, "too_close_to_tell": 5}, "mean_difference": -0.161, "mean_absolute_difference_as_percent_of_the_mean_size": 14.9, "mean_absolute_difference_in_changes_between_members_as_percent_of_their_mean_size": 34.1}}}]}